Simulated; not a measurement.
{"series": "Thermal ALD from Ni(PF3)4 and SiH4", "what_changes": "the film or its face", "about": "These values are gathered from the members' own records, and the series may have further members that aren't given here. A pair of members is compared in the methods that have both. The methods disagree on it if two put it in opposite orders, each by more than any stated margin, and it's otherwise too close to tell if one is within that margin. Signs are counted likewise. A percentage is null where the mean size is within the margin. Agreement between methods doesn't show that they're right.", "quantities": [{"quantity": "the width of the film's window of self-limited growth up to 400 °C, in K (25 for each temperature in it)", "methods_and_checks": ["Our own mean-field simulations of thermal ALD on one face of the film, every 25 °C from 50 to 650 °C, with rate constants from plane-wave DFT: rev-vdW-DF2's structures and vibrations, and each functional's single points. Doses are 10 Pa of the precursor for 2 s and 100 Pa of each co-reactant for 10 s. optB88-vdW is close kin to rev-vdW-DF2, and RPBE has no dispersion, which can give a molecule a false barrier to landing. The model has only the film's own surface and buries free carbon only where a quantity says so, so it can miss the decomposition that ends a real window. It assumes that by-products never return, so that an uphill cycle can run, that a dose of Si or B limits itself, and that just one layer of a compound film can react in a cycle, and mixes freely. It also assumes that H and a co-reactant's own species don't crowd the precursor's, though in DFT's layers they do. Many windows rest on that, so a note gives rev-vdW-DF2's value with shared crowding where it differs. Each cycle has its own list of steps, whose choice can change a carbon-bearing precursor's growth hundreds of times, and decide whether there is any. A full layer can jam, since a step's products need their whole size in it, which can give a false lack of growth. Growth can be very sensitive to those sizes: making one residue 7% smaller cut one cycle's a hundredfold, and giving fragments that differ only in H their own sizes, in place of one, moved some onsets by over 200 K, in several functionals alike. Growth counts as the film's where it's near its composition, the precursor doesn't go on depositing with its residues, and no one foreign solid stays favoured, with over one atom a nm² of its foreign elements on the face, through all the doses (in unlimited growth, the precursor's) of the last cycle, or of most of the last ones where they swing. One usually is after some dose, so a real film may be impure. Growth doesn't count as self-limited where a longer dose of the precursor, or of a co-reactant with Al or Zn, was found to raise the deposit steeply, to several layers. All four functionals put every checked deposition from a halide, a carbonyl or RuO4 too far uphill, by about half of its enthalpy's mean size, so a lack of growth, or etching, may be false even where they agree. This model missed our pass mark against published processes (70% of each outcome right, and temperatures within 50 K, better than guessing their median and 75% in order). So did an earlier version, whose cases guided its changes. It ran at its own doses, on flat faces, and is fitted to no case, but wasn't built blind to any. Growth counted, self-limited or not, at any temperature that the paper tried, unless one foreign solid stayed favoured. The figures are rev-vdW-DF2's. Its new cases are too few for a pass. Of 6 processes that grew the metal, it grew it in 3, but all of those are just old cases with one more dose. In 6 that grew an oxide or a nitride, it grew no metal, but nothing else either. For 7 precursors, its temperatures of decomposition were a mean 219 K from the published ones (42% of the absolute temperature; +162 K with its sign), or 120 K (23%; +40 K) if their carbon can become graphite, against 85 K for guessing their median. Many of the published ones are only upper bounds, and one is disputed. On the old cases, which are no test of the changes, it grew the metal in 19 of the 24 that did (RPBE in 4, and rev-vdW-DF2 in 2 if every adsorbate crowds every other), and wrongly in 3 of the 11 that didn't. It was off by 78 K (16%; +58 K) in 18 lowest reported temperatures of growth, against 47 K for guessing, and by 267 K (50%; +255 K) in 8 of decomposition, or 126 K (24%; +37 K) with graphite, against 86 K. Temperatures outside 50 to 650 °C count as those ends, and without graphite 9 of the 15 precursors didn't decompose below 650 °C. Most of the processes that grew the metal burn the ligands of Ru, Rh or Ir, and none confirms the model's growth from a chloride, or of a silicide or an aluminide. The model also missed our pass mark on published processes for Co, Cu, Ni, Pt, W and four nitrides, with no silicide or aluminide among them. They were listed beforehand, but the model was then changed after runs on closely related cycles, and a few weren't calculated. In rev-vdW-DF2 it grew the metal in 13 of 15 that did (7 if every adsorbate crowds every other, and 4 in RPBE), though two of those were only a Cu precursor's own decomposition. The count stayed at 13 until more of nitrogen's steps were added, which made it 14, but that came after these results had been seen, so the gain is no test. It grew the metal in just 2 of 12 more that had been set aside as poorer tests. It grew a conducting nitride in 2 of 10 that did, and only from 450 °C. Of 28 that gave an oxide, another nitride or nothing, it wrongly grew the conductor in 11 (4 with that crowding), and nothing in 14. With O₂ or O₃ as the only co-reactant, all 12 processes of Co, Cu, Ni and W really gave oxides, but it gave the metal in 7. It was off by a mean 122 K (23% of the absolute temperature; +89 K with its sign) in 11 lowest reported temperatures of growth, most of all on the nitrides, against 79 K for guessing their median. In 11 temperatures of decomposition, many only bounds and none on Cu or Ni, it was off by 264 K (51%; +264 K), or 135 K (26%; +84 K) with graphite, against 66 K. Those figures count as 650 °C the 2 that didn't grow below that, and the 7 that didn't decompose (1 with graphite)."], "members": [{"member": "NiSi(010)", "rev-vdW-DF2": 0.0, "r²SCAN+rVV10": 0.0, "optB88-vdW": 0.0, "RPBE": 0.0}, {"member": "NiSi(111)", "rev-vdW-DF2": 0.0, "r²SCAN+rVV10": 0.0, "optB88-vdW": 0.0, "RPBE": 0.0}, {"member": "NiSi₂(111)", "rev-vdW-DF2": 0.0, "r²SCAN+rVV10": 0.0, "optB88-vdW": 0.0, "RPBE": 0.0}, {"member": "δ-Ni₂Si(100)", "note": "Any metal from the precursor by itself grows at this compound face's rates, though it would soon cover the face, so such growth may be false. Growth counts as self-limited at 125 °C in optB88-vdW, though it's unlimited at a lower temperature. Only thresholds tell the two apart, so it may still rise in step with the dose. Near or below the simulated amounts of Si*, DFT's layers rebuild the face or react, so their saturation is unsure, and a real face may go on reacting.", "rev-vdW-DF2": 0.0, "r²SCAN+rVV10": 0.0, "optB88-vdW": 0.0, "RPBE": 0.0}], "agreement": {"margin": 25.0, "all methods but RPBE": {"on_each_member's_sign": {"agree": 0, "disagree": 0, "too_close_to_tell": 4}, "on_each_pair's_order": {"agree": 0, "disagree": 0, "too_close_to_tell": 6}}, "all methods": {"on_each_member's_sign": {"agree": 0, "disagree": 0, "too_close_to_tell": 4}, "on_each_pair's_order": {"agree": 0, "disagree": 0, "too_close_to_tell": 6}}, "r²SCAN+rVV10 against rev-vdW-DF2": {"on_each_member's_sign": {"agree": 0, "disagree": 0, "too_close_to_tell": 4}, "on_each_pair's_order": {"agree": 0, "disagree": 0, "too_close_to_tell": 6}, "mean_difference": 0.0, "mean_absolute_difference_as_percent_of_the_mean_size": null, "mean_absolute_difference_in_changes_between_members_as_percent_of_their_mean_size": null}, "optB88-vdW against rev-vdW-DF2": {"on_each_member's_sign": {"agree": 0, "disagree": 0, "too_close_to_tell": 4}, "on_each_pair's_order": {"agree": 0, "disagree": 0, "too_close_to_tell": 6}, "mean_difference": 0.0, "mean_absolute_difference_as_percent_of_the_mean_size": null, "mean_absolute_difference_in_changes_between_members_as_percent_of_their_mean_size": null}, "RPBE against rev-vdW-DF2": {"on_each_member's_sign": {"agree": 0, "disagree": 0, "too_close_to_tell": 4}, "on_each_pair's_order": {"agree": 0, "disagree": 0, "too_close_to_tell": 6}, "mean_difference": 0.0, "mean_absolute_difference_as_percent_of_the_mean_size": null, "mean_absolute_difference_in_changes_between_members_as_percent_of_their_mean_size": null}}}]}